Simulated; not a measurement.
{"material": "I-4 Ni₃P(100) on P4₂/mnm MnO₂(100)", "family": "metals on semiconductors and insulators", "design": {"substrate": "MnO2", "film": "Ni3P", "fit": 1}, "method": "One abrupt interface between two stoichiometric slabs in vacuum, at 0 K, with the film strained to the substrate. Indices are on the axes of each space group's standard setting. Each crystal was relaxed beforehand in r²SCAN+rVV10 in VASP. The learned potential PET-MAD ranked its faces and endings, and with D3 chose the arrangement, and but for magnetic metals and some other magnets set the film's thinning and inner displacements and each slab's far face, which DFT holds as they are. r²SCAN+rVV10 in our DFT code (PAW, 480 eV, dipole correction) relaxed up to 6 Å on each side of the interface, and the same atoms of each slab alone, for up to three pairs of endings. The values are those of the pair with the highest work of separation less the cost of its two cuts, which is the potential's less what the bare slabs gain in DFT. Band edges are those of the unstrained bulk crystals in HSE06, plus any spin–orbit shift from r²SCAN in VASP, lined up by the atoms' potentials in each slab's middle, and followed to the interface along any field there.", "check_against_measurements": {"summary": "The barriers were compared with published measurements on 249 pairs, whatever face was measured and with a pair's two barriers related by its measured gap, and were 0.45 eV off for electrons and 0.53 for holes (root mean square), with the largest misses on wide gaps. Their differences between two substrates under one metal beat predicting none, though for electrons only narrowly without the gaps of over 5 eV, but those between two metals on one substrate didn't: they were 0.44 eV off against 0.38, though 70% of those measured at 0.2 eV or more had the right sign. The works were compared with those of 62 pairs, mostly from liquid drops on ceramics or glass and then raised by 28% (the median by which the solid metals' calculated surface energies exceed their liquids' measured surface tensions), and were 0.76 J/m² too high on average, most of all on nitrides, SiC and diamond, and their differences were worse than predicting none (1.04 against 0.54 J/m²). The dipole is unchecked. Where two metals' barriers were calculated to differ by 0.65 eV or more, the measured difference was typically a third of that, so a ranking of metals is the calculation's, and may not hold in real contacts. The 25 electron barriers that were calculated at 0.6 eV or less, with 1.5 eV or more for holes, were 0.5 eV too low on average. About a fifth of the library was added after this comparison: most of its magnets, ordered alloys and semimetals, every crystal of over 24 atoms, and those with Pr, Nd or a noble gas. Eleven electron barriers with those metals, seven of them Cr's, were then 0.77 eV off, or 0.43 without Cr on BN, which was 2.2 eV too low. Three more were stopped unfinished.", "properties": {"electron barrier": {"bar": "missed, with an error in a change of substrate of 0.63 eV, against a bar of 0.40 and 1.31 for predicting no change", "least_change_taken_as_resolved": "0.65 eV"}, "hole barrier": {"bar": "missed, with an error in a change of substrate of 0.80 eV, against a bar of 0.40 and 1.71 for predicting no change", "least_change_taken_as_resolved": "0.8 eV"}}, "failed": {"a barrier's change between two metals on one substrate": "an error of 0.44 eV, against a bar of 0.40 and 0.38 for predicting no change", "work of separation": "an error in a change of 1.04 J/m², against a bar of 0.45 and 0.54 for predicting no change"}}, "known_limit": "Against measurements of liquid metals on crystals with a gap, this method's works of separation did worse than predicting no change. They are those of ideal, clean faces, and can be many times the measured ones, above all on diamond, SiC and nitrides.", "warnings": ["HSE06 can miss a magnet's gap by over 1 eV. It makes those of iron(III)'s and chromium(III)'s oxides too wide, and those of manganese(II)'s compounds too narrow.", "Nothing tests how far the two crystals would react in time, or whether this interface could be grown. Other faces, endings or oxygen contents can give very different values."], "substrate": {"formula": "MnO2", "space_group": "P4_2/mnm", "lattice_lengths_A": [4.381, 4.381, 2.862], "face": "(100)", "cells_in_the_ending": 1, "outer_planes_before_relaxing": "O, Mn at 0.9 Å, O at 1.7 Å, O at 2.2 Å", "on_the_relaxed_bare_face": "each element's outermost atom lies at a depth of 0.0 Å for O and 0.9 Å for Mn", "space_group_note": "The group is that without the spins. The cell was relaxed in a magnetic order of lower symmetry.", "hse06_gap_eV": 1.77, "r2scan_rvv10_gap_without_spin_orbit_coupling_eV": 0.38, "spin_orbit_coupling_included": false, "bare_ionisation_energy_eV": 8.59, "bare_electron_affinity_eV": 6.82}, "film": {"formula": "Ni3P", "space_group": "I-4", "lattice_lengths_A": [8.844, 8.844, 4.317], "face": "(100)", "cells_in_the_ending": 1, "outer_planes_before_relaxing": "Ni, NiP at 0.4 Å, Ni at 0.7 Å, NiP at 1.3 Å (the cut goes through a plane of Ni₂, and leaves it partly filled, with Ni)", "on_the_relaxed_bare_face": "each element's outermost atom lies at a depth of 0.0 Å for Ni and 0.2 Å for P", "note": "The lattice lengths are the unstrained crystal's, and the bare levels the strained film's.", "bare_work_function_eV": 4.8}, "fit": "1 cell of Ni₃P(100) on 3 of MnO₂(100), with [001] along [010], in 37.6 Å² and 138 atoms; the film is strained by +1.5% and −2.9% in the plane and +1.3% along its normal", "values": {"electron_barrier_eV": 0.45, "hole_barrier_eV": 1.33, "work_of_separation_J_per_m2": 2.41, "shortest_distance_across_A": 1.85, "interface_dipole_eV": -2.47}, "standard_errors": {}, "definitions": {"electron_barrier_eV": "The substrate's conduction edge less the Fermi level.", "hole_barrier_eV": "The Fermi level less the substrate's valence edge.", "work_of_separation_J_per_m2": "The energy to part the interface into two relaxed slabs, with the film still strained.", "shortest_distance_across_A": "The shortest distance between an atom of the substrate and one of the film.", "interface_dipole_eV": "How far joining raises the film's levels against the substrate's, from where a common vacuum level puts them."}, "search": ["the learned potential PET-MAD, with D3's dispersion, relaxed 48 placings of 3 pairs of endings, and has a work of separation of 1.40 J/m² for this one", "MnO₂ ends, before relaxing and in one cell of its face, in O, Mn at 0.9 Å, O at 1.7 Å, O at 2.2 Å", "Ni₃P ends, before relaxing and in one cell of its face, in Ni, NiP at 0.4 Å, Ni at 0.7 Å, NiP at 1.3 Å (the cut goes through a plane of Ni₂, and leaves it partly filled, with Ni)", "the potential has no spin, and was given Ge in place of Mn"], "other_endings": ["in the same DFT with Ni₃P ending in NiP, Ni at 0.4 Å, Ni₂ at 0.8 Å, Ni at 1.2 Å, which ranks 0.12 J/m² behind: electron barrier 0.52 eV, hole barrier 1.25 eV, dipole −2.49 eV and work of separation 2.19 J/m², with a bare work function of 4.85 eV for Ni₃P and P–O nearest across (its joined cell's furthest atom, of Ni, moved 0.30 Å)", "in the same DFT with Ni₃P ending in Ni₂, NiP at 0.7 Å, NiP at 1.3 Å, Ni₂ at 1.9 Å (the cut goes through a plane of Ni₃, and leaves it partly filled, with Ni₂), which ranks 0.21 J/m² behind: electron barrier 0.48 eV, hole barrier 1.30 eV, dipole −2.55 eV and work of separation 2.20 J/m², with a bare work function of 4.74 eV for Ni₃P and Ni–O nearest across (its joined cell's furthest atom, of O, moved 0.55 Å)"], "bonding": "shortest distance across 1.85 Å (Ni–O, the film's atom first); contacts within 1.17 times their covalent radii and 0.7 Å of both atoms' shortest: Ni–O 13.3 per nm² at 1.85–2.03 Å", "magnetism": ["bulk MnO₂ is antiferromagnetic, with 2.7 µB on Mn, which came lowest from 7 collinear starts in VASP's r²SCAN before it was relaxed, by 5 meV for each magnetic atom; longer and non-collinear orders weren't tried, and the real crystal's may differ", "in our DFT code's spheres, which differ from VASP's, its magnetic atoms nearest the interface have 2.6 to 3.0 µB on Mn, against 2.4 µB on Mn at the bare face; inside the slab they have 2.4 µB on Mn", "MnO₂'s cells are counted as magnetic ones, and its slab's moments needn't cancel", "with spins started as in the bulk, the joined cell has −0.3 µB, and its parts 0.0"], "moments_of_the_structures_atoms_bohr_magnetons": [-0.03, -2.41, -0.03, 0.04, 2.38, 0.05, -0.04, -2.4, -0.05, 0.05, 2.4, 0.05, -0.05, -2.39, -0.05, 0.05, 2.4, 0.05, -0.05, -2.39, -0.04, 0.05, 2.42, 0.03, -0.05, -2.31, -0.03, 0.03, 3.04, -0.01, -0.03, -2.41, -0.03, 0.04, 2.38, 0.05, -0.04, -2.39, -0.05, 0.05, 2.4, 0.05, -0.05, -2.39, -0.05, 0.05, 2.4, 0.05, -0.05, -2.39, -0.05, 0.05, 2.41, 0.03, -0.05, -2.32, 0.01, 0.04, 2.55, -0.07, -0.03, -2.41, -0.03, 0.04, 2.38, 0.05, -0.04, -2.39, -0.05, 0.05, 2.4, 0.05, -0.05, -2.39, -0.05, 0.05, 2.4, 0.05, -0.05, -2.39, -0.05, 0.05, 2.41, 0.04, -0.05, -2.29, -0.02, 0.04, 2.95, -0.02, -0.01, -0.01, -0.0, -0.02, -0.0, -0.0, -0.01, -0.0, -0.02, -0.0, -0.0, -0.01, 0.0, 0.0, 0.01, -0.02, -0.01, 0.0, 0.0, -0.0, -0.01, -0.0, 0.01, -0.01, -0.01, -0.0, -0.0, -0.0, -0.0, -0.0, -0.0, 0.02, -0.01, 0.03, 0.0, 0.0, 0.01, 0.0, -0.0, 0.01, -0.09, -0.16, 0.01, -0.2, -0.3, -0.03, -0.65, -0.66], "structure": {"cell_A": [[0.0, 4.381, 0.0], [-8.587, 0.0, 0.0], [0.0, 0.0, 50.4]], "symbols": "O Mn O O Mn O O Mn O O Mn O O Mn O O Mn O O Mn O O Mn O O Mn O O Mn O O Mn O O Mn O O Mn O O Mn O O Mn O O Mn O O Mn O O Mn O O Mn O O Mn O O Mn O O Mn O O Mn O O Mn O O Mn O O Mn O O Mn O O Mn O O Mn O O Mn O Ni Ni P Ni Ni P Ni Ni Ni Ni P Ni Ni P Ni Ni Ni Ni P Ni Ni P Ni Ni Ni Ni P Ni Ni P Ni Ni Ni Ni P Ni Ni P Ni Ni Ni Ni P Ni Ni P Ni Ni", "substrate_atoms": 90, "positions_from_the_learned_potential_A": [[-5.73, 2.79, 7.34], [-4.3, 2.26, 8.32], [-5.72, 1.19, 9.09], [-4.29, 3.45, 9.71], [-5.72, 4.38, 10.52], [-4.29, 0.85, 11.37], [-5.73, 3.04, 11.88], [-4.29, 2.19, 12.74], [-5.72, 1.33, 13.59], [-4.29, 3.52, 14.07], [-5.72, 0.0, 14.93], [-4.29, 0.86, 15.78], [-5.72, 3.05, 16.26], [-4.29, 2.19, 17.12], [-5.72, 1.33, 17.97], [-4.29, 3.52, 18.45], [-5.72, 0.0, 19.31], [-4.29, 0.86, 20.16], [-5.72, 3.05, 20.64], [-4.29, 2.19, 21.5], [-5.72, 1.33, 22.35], [-4.29, 3.52, 22.83], [-5.72, 0.0, 23.69], [-4.28, 0.84, 24.58], [-5.71, 3.06, 25.07], [-4.28, 2.15, 25.9], [-5.76, 1.28, 26.68], [-4.37, 3.39, 27.36], [-5.78, 0.07, 28.0], [-4.49, 0.84, 28.96], [-2.86, 2.79, 7.34], [-1.43, 2.26, 8.32], [-2.86, 1.19, 9.09], [-1.43, 3.45, 9.71], [-2.86, 4.38, 10.52], [-1.43, 0.85, 11.37], [-2.86, 3.04, 11.88], [-1.43, 2.19, 12.74], [-2.86, 1.33, 13.59], [-1.43, 3.52, 14.07], [-2.86, 0.0, 14.93], [-1.43, 0.86, 15.78], [-2.86, 3.05, 16.26], [-1.43, 2.19, 17.12], [-2.86, 1.33, 17.97], [-1.43, 3.52, 18.45], [-2.86, 0.0, 19.31], [-1.43, 0.86, 20.16], [-2.86, 3.05, 20.64], [-1.43, 2.19, 21.5], [-2.86, 1.33, 22.35], [-1.43, 3.52, 22.83], [-2.86, 0.0, 23.69], [-1.44, 0.84, 24.59], [-2.86, 3.05, 25.13], [-1.43, 2.16, 25.94], [-2.86, 1.28, 26.85], [-1.38, 3.45, 27.37], [-2.97, 4.32, 28.19], [-1.1, 0.89, 29.19], [-0.0, 2.79, 7.34], [-7.16, 2.26, 8.32], [-8.59, 1.19, 9.09], [-7.16, 3.45, 9.71], [-8.59, 4.38, 10.52], [-7.16, 0.85, 11.37], [-0.0, 3.04, 11.88], [-7.16, 2.19, 12.74], [0.0, 1.33, 13.59], [-7.16, 3.52, 14.07], [0.0, 0.0, 14.93], [-7.16, 0.86, 15.78], [0.0, 3.05, 16.26], [-7.16, 2.19, 17.12], [0.0, 1.33, 17.97], [-7.16, 3.52, 18.45], [0.0, 0.0, 19.31], [-7.16, 0.86, 20.16], [0.0, 3.05, 20.64], [-7.16, 2.19, 21.5], [0.0, 1.33, 22.35], [-7.16, 3.52, 22.83], [0.0, 0.0, 23.69], [-7.16, 0.84, 24.55], [-0.02, 3.05, 25.07], [-7.16, 2.19, 25.83], [-8.55, 1.29, 26.74], [-7.16, 3.39, 27.31], [-8.55, 0.05, 28.08], [-7.11, 0.53, 29.14], [-1.6, 0.54, 43.06], [-3.74, 1.71, 42.73], [-1.73, 2.78, 42.78], [-7.4, 4.1, 42.42], [-8.57, 1.82, 41.92], [-5.4, 0.51, 42.13], [-3.34, 3.92, 41.66], [-5.52, 2.74, 41.36], [-0.8, 4.02, 40.99], [-2.32, 1.76, 40.78], [-7.56, 3.0, 40.47], [-6.88, 0.84, 40.33], [-4.52, 0.78, 39.85], [-3.87, 2.95, 39.75], [-0.48, 1.76, 39.33], [-2.13, 4.05, 39.04], [-5.95, 2.78, 38.89], [-8.11, 4.01, 38.57], [-6.11, 0.64, 38.2], [-2.9, 1.81, 38.13], [-4.26, 4.0, 37.59], [-1.01, 2.82, 37.53], [-7.62, 1.83, 37.13], [-1.16, 0.58, 36.83], [-5.07, 1.87, 36.64], [-6.66, 3.97, 36.35], [-3.28, 0.81, 36.04], [-2.61, 3.01, 35.93], [-0.21, 3.03, 35.35], [-8.12, 0.81, 35.21], [-4.79, 4.01, 34.89], [-6.34, 1.9, 34.57], [-1.67, 0.61, 34.46], [-3.87, 1.84, 34.14], [-1.81, 2.82, 33.84], [-7.13, 4.01, 33.62], [-8.5, 1.78, 33.16], [-5.34, 0.68, 32.95], [-3.33, 3.96, 32.79], [-5.49, 2.84, 32.13], [-0.76, 4.0, 32.27], [-2.28, 1.65, 32.11], [-7.58, 2.98, 31.55], [-6.95, 0.72, 31.29], [-4.43, 0.73, 30.92], [-3.65, 2.81, 30.95], [-0.57, 2.03, 30.56], [-2.15, 4.05, 30.27]], "relaxed_positions_A": [[-5.73, 2.79, 7.34], [-4.3, 2.26, 8.32], [-5.72, 1.19, 9.09], [-4.29, 3.45, 9.71], [-5.72, 4.38, 10.52], [-4.29, 0.85, 11.37], [-5.73, 3.04, 11.88], [-4.29, 2.19, 12.74], [-5.72, 1.33, 13.59], [-4.29, 3.52, 14.07], [-5.72, 0.0, 14.93], [-4.29, 0.86, 15.78], [-5.72, 3.05, 16.26], [-4.29, 2.19, 17.12], [-5.72, 1.33, 17.97], [-4.29, 3.52, 18.45], [-5.72, 0.0, 19.31], [-4.29, 0.86, 20.16], [-5.72, 3.05, 20.64], [-4.29, 2.19, 21.5], [-5.72, 1.33, 22.35], [-4.29, 3.52, 22.83], [-5.72, 0.0, 23.69], [-4.3, 0.88, 24.52], [-5.72, 3.09, 25.06], [-4.32, 2.18, 25.87], [-5.73, 1.31, 26.68], [-4.29, 3.37, 27.35], [-5.74, -0.02, 28.09], [-4.29, 0.8, 28.94], [-2.86, 2.79, 7.34], [-1.43, 2.26, 8.32], [-2.86, 1.19, 9.09], [-1.43, 3.45, 9.71], [-2.86, 4.38, 10.52], [-1.43, 0.85, 11.37], [-2.86, 3.04, 11.88], [-1.43, 2.19, 12.74], [-2.86, 1.33, 13.59], [-1.43, 3.52, 14.07], [-2.86, 0.0, 14.93], [-1.43, 0.86, 15.78], [-2.86, 3.05, 16.26], [-1.43, 2.19, 17.12], [-2.86, 1.33, 17.97], [-1.43, 3.52, 18.45], [-2.86, 0.0, 19.31], [-1.43, 0.86, 20.16], [-2.86, 3.05, 20.64], [-1.43, 2.19, 21.5], [-2.86, 1.33, 22.35], [-1.43, 3.52, 22.83], [-2.86, 0.0, 23.69], [-1.43, 0.87, 24.52], [-2.87, 3.07, 25.06], [-1.41, 2.17, 25.86], [-2.86, 1.27, 26.69], [-1.46, 3.37, 27.33], [-2.89, 4.39, 27.98], [-1.39, 0.7, 29.08], [-0.0, 2.79, 7.34], [-7.16, 2.26, 8.32], [-8.59, 1.19, 9.09], [-7.16, 3.45, 9.71], [-8.59, 4.38, 10.52], [-7.16, 0.85, 11.37], [-0.0, 3.04, 11.88], [-7.16, 2.19, 12.74], [0.0, 1.33, 13.59], [-7.16, 3.52, 14.07], [0.0, 0.0, 14.93], [-7.16, 0.86, 15.78], [0.0, 3.05, 16.26], [-7.16, 2.19, 17.12], [0.0, 1.33, 17.97], [-7.16, 3.52, 18.45], [0.0, 0.0, 19.31], [-7.16, 0.86, 20.16], [0.0, 3.05, 20.64], [-7.16, 2.19, 21.5], [0.0, 1.33, 22.35], [-7.16, 3.52, 22.83], [0.0, 0.0, 23.69], [-7.16, 0.87, 24.52], [-0.0, 3.09, 25.06], [-7.16, 2.17, 25.88], [-8.59, 1.31, 26.71], [-7.14, 3.35, 27.36], [-8.57, -0.1, 28.05], [-7.22, 0.61, 29.27], [-1.3, 0.33, 42.98], [-3.44, 1.5, 42.65], [-1.44, 2.57, 42.7], [-7.1, 3.88, 42.34], [-8.27, 1.61, 41.85], [-5.1, 0.3, 42.05], [-3.05, 3.71, 41.58], [-5.22, 2.52, 41.28], [-0.5, 3.81, 40.91], [-2.02, 1.55, 40.7], [-7.26, 2.78, 40.39], [-6.58, 0.62, 40.25], [-4.22, 0.56, 39.77], [-3.57, 2.74, 39.67], [-0.18, 1.55, 39.25], [-1.83, 3.83, 38.97], [-5.65, 2.57, 38.82], [-7.81, 3.8, 38.49], [-5.81, 0.42, 38.12], [-2.6, 1.6, 38.05], [-3.96, 3.79, 37.52], [-0.71, 2.61, 37.45], [-7.32, 1.61, 37.05], [-0.87, 0.37, 36.75], [-4.77, 1.66, 36.56], [-6.36, 3.76, 36.27], [-2.98, 0.6, 35.97], [-2.31, 2.79, 35.85], [0.08, 2.8, 35.25], [-7.82, 0.58, 35.13], [-4.49, 3.8, 34.8], [-6.05, 1.67, 34.5], [-1.39, 0.41, 34.38], [-3.56, 1.64, 34.04], [-1.53, 2.61, 33.72], [-6.82, 3.79, 33.54], [-8.21, 1.57, 33.07], [-5.02, 0.45, 32.87], [-3.04, 3.77, 32.66], [-5.2, 2.59, 32.06], [-0.42, 3.81, 32.24], [-1.93, 1.53, 31.9], [-7.3, 2.74, 31.48], [-6.62, 0.43, 31.2], [-4.14, 0.47, 30.79], [-3.44, 2.61, 30.78], [-0.08, 1.57, 30.31], [-1.76, 3.8, 30.35]], "largest_force_eV_per_A": 0.064}, "run_times": ["structure search with the learned potential PET-MAD and D3 (138 atoms): 394 s on 16 vCPUs (AMD EPYC).", "r²SCAN+rVV10 potentials and edges of a bulk crystal in our DFT code (6 atoms): 7 s on 16 vCPUs (AMD EPYC).", "HSE06 band edges of a bulk crystal in our DFT code (6 atoms): 12 s on 16 vCPUs (AMD EPYC).", "r²SCAN+rVV10 relaxation of a slab in our DFT code (138 atoms): 3,637 s on 16 vCPUs (Intel Xeon).", "r²SCAN+rVV10 relaxation of a slab in our DFT code, 10 runs (48 to 138 atoms): 76 to 4,195 s each on 16 vCPUs (Intel Xeon).", "r²SCAN+rVV10 single point of a slab in our DFT code, 3 runs (138 atoms): 493 to 788 s each on 60 vCPUs (AMD EPYC, Intel Xeon).", "r²SCAN+rVV10 single point of a slab in our DFT code, 4 runs (48 to 90 atoms): 74 to 199 s each on 16 vCPUs (AMD EPYC, Intel Xeon)."]}